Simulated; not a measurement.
{"material": "Cmcm Sr₃Sn₂O₇(100) on P2₁/c La₂Si₂O₇(001)", "family": "junctions of semiconductors and insulators", "design": {"substrate": "La2Si2O7", "film": "Sr3Sn2O7", "fit": 1}, "method": "One abrupt interface between two stoichiometric slabs in vacuum, at 0 K, with the film strained to the substrate. Indices are on the axes of each space group's standard setting. Each crystal was relaxed beforehand in r²SCAN+rVV10 in VASP. The learned potential PET-MAD ranked its faces and endings, and with D3 chose the arrangement, and but for magnetic metals and some other magnets set the film's thinning and inner displacements and each slab's far face, which DFT holds as they are. r²SCAN+rVV10 in our DFT code (PAW, 480 eV, dipole correction) relaxed up to 6 Å on each side of the interface, and the same atoms of each slab alone, for up to three pairs of endings. The values are those of the pair with the highest work of separation less the cost of its two cuts, which is the potential's less what the bare slabs gain in DFT. Band edges are those of the unstrained bulk crystals in HSE06, plus any spin–orbit shift from r²SCAN in VASP, lined up by the atoms' potentials in each slab's middle, and followed to the interface along any field there.", "check_against_measurements": {"summary": "The valence offsets were compared with published measurements on 103 pairs, whatever face was measured, and the conduction offsets on 40, many of them derived from measured gaps. They were 0.91 and 0.93 eV off (root mean square). Half of the valence offsets were within 0.38 eV, but 19 missed by over 1 eV, and the worst by 3.9 eV. Sorted afterwards, those with a face that is said to be made neutral by a partly filled plane, or with a warning of a field, did no better than predicting no change, and those with a gap of over 6 eV were about 1.2 eV off. The work and the dipole are unchecked. About a fifth of the library was added after this comparison: most of its magnets, ordered alloys and semimetals, every crystal of over 24 atoms, and those with Pr, Nd or a noble gas.", "properties": {"valence offset": {"bar": "missed, with a mean error in a change of 0.92 eV, against a bar of 0.35 and 1.76 for predicting no change", "least_change_taken_as_resolved": "0.95 eV"}, "conduction offset": {"bar": "missed, with a mean error in a change of 0.70 eV, against a bar of 0.35 and 1.42 for predicting no change", "least_change_taken_as_resolved": "0.95 eV"}}}, "known_limit": "Our DFT code often warns that a k-mesh, which is shifted off Γ, lacks the crystal's symmetry. For 107 bulk crystals with that warning, the HSE06 gaps were within 0.1 eV of VASP's. Its effect on the slabs is untested.", "warnings": ["Only those faces of La₂Si₂O₇ that have small cells were tried, so it may have one of lower energy.", "Nothing tests how far the two crystals would react in time, or whether this interface could be grown. Other faces, endings or oxygen contents can give very different values."], "caution": "Some of these results are doubtful; see the notes after them.", "substrate": {"formula": "La2Si2O7", "space_group": "P2_1/c", "lattice_lengths_A": [5.424, 8.746, 14.177], "face": "(001)", "cells_in_the_ending": 1, "outer_planes_before_relaxing": "LaO₂, SiO at 0.9 Å, LaO₂ at 2.1 Å, O₂ at 2.4 Å", "on_the_relaxed_bare_face": "each element's outermost atom lies at a depth of 0.0 Å for O, 1.0 Å for La and 1.1 Å for Si", "hse06_gap_eV": 6.95, "r2scan_rvv10_gap_without_spin_orbit_coupling_eV": 5.57, "spin_orbit_coupling_included": true, "bare_ionisation_energy_eV": 7.46, "bare_electron_affinity_eV": 0.52}, "film": {"formula": "Sr3Sn2O7", "space_group": "Cmcm", "lattice_lengths_A": [20.533, 5.791, 5.709], "face": "(100)", "cells_in_the_ending": 1, "outer_planes_before_relaxing": "Sr₂O₂, Sn₂O₂ at 1.9 Å, O₂ at 2.3 Å", "on_the_relaxed_bare_face": "each element's outermost atom lies at a depth of 0.0 Å for O, 0.1 Å for Sr and 2.0 Å for Sn", "note": "The lattice lengths are the unstrained crystal's, and the bare levels the strained film's.", "hse06_gap_eV": 4.13, "r2scan_rvv10_gap_without_spin_orbit_coupling_eV": 3.16, "spin_orbit_coupling_included": true, "bare_ionisation_energy_eV": 5.08, "bare_electron_affinity_eV": 0.95}, "fit": "3 cells of Sr₃Sn₂O₇(100) on 2 of La₂Si₂O₇(001), with [001] along [100], in 94.9 Å² and 276 atoms; the film is strained by +0.7% and −5.0% in the plane and +1.7% along its normal", "values": {"valence_offset_eV": 0.87, "conduction_offset_eV": -1.95, "work_of_separation_J_per_m2": 0.93, "shortest_distance_across_A": 1.89, "interface_dipole_eV": -1.52, "alignment": "straddling (type I), with the lower conduction edge in Sr₃Sn₂O₇ and the higher valence edge in Sr₃Sn₂O₇"}, "standard_errors": {}, "definitions": {"valence_offset_eV": "The film's valence edge less the substrate's.", "conduction_offset_eV": "The film's conduction edge less the substrate's.", "work_of_separation_J_per_m2": "The energy to part the interface into two relaxed slabs, with the film still strained.", "shortest_distance_across_A": "The shortest distance between an atom of the substrate and one of the film.", "interface_dipole_eV": "How far joining raises the film's levels against the substrate's, from where a common vacuum level puts them."}, "search": ["the learned potential PET-MAD, with D3's dispersion, relaxed 32 placings of 2 pairs of endings, and has a work of separation of 1.01 J/m² for this one", "La₂Si₂O₇ ends, before relaxing and in one cell of its face, in LaO₂, SiO at 0.9 Å, LaO₂ at 2.1 Å, O₂ at 2.4 Å", "Sr₃Sn₂O₇ ends, before relaxing and in one cell of its face, in Sr₂O₂, Sn₂O₂ at 1.9 Å, O₂ at 2.3 Å"], "other_endings": ["in the same DFT with La₂Si₂O₇ ending in LaO, O at 0.4 Å, SiO at 1.2 Å, LaO₂ at 2.4 Å, which ranks 0.23 J/m² behind: valence offset +1.01 eV, conduction offset −1.81 eV, dipole −0.38 eV and work of separation 0.80 J/m², with a bare ionisation energy of 6.46 eV for La₂Si₂O₇ and O–La nearest across (its joined cell's furthest atom, of La, moved 1.10 Å)"], "bonding": "shortest distance across 1.89 Å (O–Si, the film's atom first); contacts within 1.17 times their covalent radii and 0.7 Å of both atoms' shortest: O–Si 1.1 per nm² at 1.89 Å, O–La 2.1 per nm² at 2.27–2.35 Å, Sr–O 8.4 per nm² at 2.41–2.97 Å, Sr–Si 1.1 per nm² at 3.23 Å", "structure": {"cell_A": [[5.424, 0.0, 0.0], [0.0, 17.492, 0.0], [0.0, 0.0, 53.76]], "symbols": "O O La Si O O La O O O Si Si O O O La O O Si La O O O O La Si O O La O O O Si Si O O O La O O Si La O O O O La Si O O La O O O Si Si O O O La O O Si La O O O O La Si O O La O O O Si Si O O O La O O Si La O O O O La Si O O La O O O Si Si O O O La O O Si La O O O O La Si O O La O O O Si Si O O O La O O Si La O O O O Sr Sr O O Sn Sn O O Sr Sr O O O O Sn Sn O O Sr Sr O O O O Sr Sr O O Sn Sn O O Sr Sr O O O O Sn Sn O O Sr Sr O O O O Sr Sr O O Sn Sn O O Sr Sr O O O O Sn Sn O O Sr Sr O O O O Sr Sr O O Sn Sn O O Sr Sr O O O O Sn Sn O O Sr Sr O O O O Sr Sr O O Sn Sn O O Sr Sr O O O O Sn Sn O O Sr Sr O O O O Sr Sr O O Sn Sn O O Sr Sr O O O O Sn Sn O O Sr Sr O O", "substrate_atoms": 132, "positions_from_the_learned_potential_A": [[0.54, 3.92, 7.55], [3.5, 3.25, 6.93], [1.68, 2.15, 7.47], [4.41, 4.22, 7.87], [4.05, 5.78, 7.91], [1.25, 6.98, 9.08], [4.32, 7.54, 9.16], [0.1, 1.23, 9.14], [4.15, 3.62, 9.42], [2.94, 1.24, 9.37], [4.28, 2.06, 9.84], [1.47, 6.64, 10.62], [2.85, 7.35, 11.12], [1.41, 5.08, 11.09], [0.22, 7.45, 11.34], [1.46, 0.93, 11.39], [4.53, 1.91, 11.43], [1.96, 2.87, 12.52], [1.58, 4.43, 12.58], [4.2, 7.08, 13.27], [2.81, 5.11, 13.4], [0.22, 4.67, 13.46], [2.73, 0.29, 13.56], [0.14, 0.74, 13.62], [4.17, 2.7, 13.75], [1.37, 0.06, 14.44], [0.98, 7.25, 14.5], [3.78, 6.43, 15.57], [1.49, 5.32, 15.62], [2.77, 3.1, 15.76], [1.54, 0.69, 15.93], [0.18, 3.02, 16.01], [1.55, 2.23, 16.44], [4.07, 6.52, 17.15], [0.01, 5.73, 17.57], [4.07, 8.06, 17.66], [2.84, 5.65, 17.83], [4.12, 3.43, 17.97], [1.83, 2.32, 18.02], [4.63, 1.5, 19.09], [4.24, 8.68, 19.15], [1.44, 6.04, 19.84], [0.05, 8.01, 19.96], [2.88, 8.45, 20.03], [5.39, 4.08, 20.13], [2.8, 3.64, 20.19], [1.41, 1.67, 20.32], [4.03, 4.35, 20.97], [3.68, 5.91, 20.88], [1.04, 6.38, 22.16], [4.22, 7.73, 22.13], [5.22, 1.49, 22.23], [4.07, 3.85, 22.51], [2.58, 1.55, 22.5], [3.96, 2.28, 22.95], [1.34, 6.48, 23.75], [2.68, 7.42, 24.01], [1.3, 5.13, 24.59], [0.19, 7.62, 24.19], [1.08, 1.87, 24.49], [4.15, 2.1, 24.53], [1.22, 3.29, 26.23], [1.58, 4.92, 26.43], [4.16, 7.35, 26.01], [3.14, 5.42, 26.36], [0.55, 6.21, 26.76], [0.54, 12.67, 7.55], [3.5, 12.0, 6.93], [1.68, 10.9, 7.47], [4.41, 12.96, 7.87], [4.05, 14.52, 7.91], [1.25, 15.73, 9.08], [4.32, 16.29, 9.16], [0.1, 9.98, 9.14], [4.15, 12.36, 9.42], [2.94, 9.98, 9.37], [4.28, 10.81, 9.84], [1.47, 15.38, 10.62], [2.85, 16.1, 11.12], [1.41, 13.82, 11.09], [0.22, 16.19, 11.34], [1.46, 9.67, 11.39], [4.53, 10.66, 11.43], [1.96, 11.62, 12.52], [1.58, 13.18, 12.58], [4.2, 15.82, 13.27], [2.81, 13.85, 13.4], [0.22, 13.41, 13.46], [2.73, 9.04, 13.56], [0.14, 9.48, 13.62], [4.17, 11.45, 13.75], [1.37, 8.81, 14.44], [0.98, 15.99, 14.5], [3.78, 15.17, 15.57], [1.49, 14.06, 15.62], [2.77, 11.84, 15.76], [1.54, 9.43, 15.93], [0.18, 11.76, 16.01], [1.55, 10.97, 16.44], [4.07, 15.27, 17.15], [0.01, 14.47, 17.57], [4.07, 16.81, 17.66], [2.84, 14.39, 17.83], [4.12, 12.17, 17.97], [1.83, 11.06, 18.02], [4.63, 10.25, 19.09], [4.24, 17.43, 19.15], [1.44, 14.79, 19.84], [0.05, 16.76, 19.96], [2.88, 17.2, 20.03], [5.39, 12.82, 20.13], [2.8, 12.38, 20.19], [1.41, 10.42, 20.32], [4.04, 13.02, 21.05], [3.69, 14.59, 21.17], [1.07, 15.61, 22.27], [4.24, 16.64, 22.22], [0.04, 9.97, 22.33], [4.2, 12.31, 22.53], [2.86, 10.0, 22.34], [4.17, 10.75, 23.0], [1.41, 15.78, 23.85], [2.99, 15.93, 24.16], [0.89, 14.43, 24.68], [0.48, 16.97, 24.42], [1.5, 9.73, 24.28], [4.14, 10.28, 24.56], [1.43, 11.91, 24.04], [1.27, 12.9, 25.26], [4.17, 14.61, 25.9], [2.59, 13.05, 26.17], [0.02, 12.68, 26.25], [1.58, 1.91, 46.83], [4.29, 17.0, 46.83], [1.48, 16.89, 46.69], [4.19, 2.03, 46.69], [2.58, 3.94, 44.95], [5.29, 3.31, 44.95], [1.54, 2.18, 44.79], [4.25, 16.73, 44.79], [3.18, 0.99, 44.57], [0.47, 0.43, 44.57], [4.31, 2.19, 42.72], [1.6, 16.73, 42.71], [4.25, 16.39, 42.74], [1.54, 2.53, 42.74], [2.93, 0.71, 41.0], [0.21, 0.71, 41.01], [4.28, 16.74, 40.69], [1.57, 2.17, 40.69], [2.93, 3.63, 40.41], [0.21, 3.63, 40.42], [4.28, 2.11, 38.81], [1.57, 16.81, 38.81], [4.28, 17.07, 38.63], [1.57, 1.85, 38.63], [1.57, 16.43, 36.4], [4.29, 2.49, 36.4], [1.57, 2.23, 36.22], [4.28, 16.68, 36.22], [2.93, 0.71, 34.62], [0.21, 0.71, 34.61], [1.57, 16.75, 34.34], [4.28, 2.17, 34.34], [2.93, 3.63, 34.03], [0.21, 3.63, 34.02], [4.3, 16.78, 32.36], [1.59, 2.13, 32.34], [4.26, 1.81, 32.35], [1.55, 17.08, 32.33], [3.18, 15.55, 30.52], [0.49, 14.98, 30.5], [4.26, 2.15, 30.35], [1.54, 16.72, 30.29], [2.65, 0.93, 30.2], [5.36, 0.43, 30.26], [4.12, 17.06, 28.44], [1.47, 2.12, 28.41], [4.29, 2.16, 28.32], [1.56, 16.63, 28.21], [1.58, 13.57, 46.83], [4.29, 11.17, 46.83], [1.48, 11.06, 46.69], [4.19, 13.69, 46.69], [2.58, 15.6, 44.95], [5.29, 14.97, 44.95], [1.54, 13.85, 44.79], [4.25, 10.9, 44.79], [3.18, 12.65, 44.57], [0.47, 12.09, 44.57], [4.31, 13.85, 42.72], [1.6, 10.9, 42.71], [4.25, 10.56, 42.74], [1.54, 14.19, 42.74], [2.93, 12.37, 41.0], [0.21, 12.37, 41.01], [4.28, 10.91, 40.69], [1.57, 13.83, 40.69], [2.93, 15.29, 40.41], [0.21, 15.29, 40.42], [4.28, 13.77, 38.81], [1.57, 10.98, 38.81], [4.28, 11.24, 38.63], [1.57, 13.51, 38.63], [1.57, 10.6, 36.4], [4.29, 14.15, 36.4], [1.57, 13.89, 36.22], [4.28, 10.85, 36.22], [2.93, 12.37, 34.62], [0.21, 12.37, 34.61], [1.57, 10.92, 34.34], [4.28, 13.83, 34.34], [2.93, 15.29, 34.03], [0.21, 15.29, 34.02], [4.32, 10.88, 32.26], [1.61, 13.79, 32.34], [4.25, 13.41, 32.26], [1.5, 11.3, 32.21], [3.08, 9.66, 30.52], [0.4, 9.22, 30.46], [4.26, 13.86, 30.22], [1.54, 10.92, 30.1], [2.7, 12.63, 29.86], [5.38, 12.2, 29.73], [4.14, 11.07, 27.85], [1.42, 13.97, 28.32], [4.25, 14.53, 28.13], [1.63, 10.48, 28.09], [1.58, 7.74, 46.83], [4.29, 5.34, 46.83], [1.48, 5.22, 46.69], [4.19, 7.86, 46.69], [2.58, 9.77, 44.95], [5.29, 9.14, 44.95], [1.54, 8.02, 44.79], [4.25, 5.07, 44.79], [3.18, 6.82, 44.57], [0.47, 6.26, 44.57], [4.31, 8.02, 42.72], [1.6, 5.07, 42.71], [4.25, 4.73, 42.74], [1.54, 8.36, 42.74], [2.93, 6.54, 41.0], [0.21, 6.54, 41.01], [4.28, 5.08, 40.69], [1.57, 8.0, 40.69], [2.93, 9.46, 40.41], [0.21, 9.46, 40.42], [4.28, 7.94, 38.81], [1.57, 5.15, 38.81], [4.28, 5.41, 38.63], [1.57, 7.68, 38.63], [1.57, 4.77, 36.4], [4.29, 8.32, 36.4], [1.57, 8.06, 36.22], [4.28, 5.02, 36.22], [2.93, 6.54, 34.62], [0.21, 6.54, 34.61], [1.57, 5.09, 34.34], [4.28, 8.0, 34.34], [2.93, 9.46, 34.03], [0.21, 9.46, 34.02], [4.32, 5.14, 32.34], [1.6, 8.04, 32.29], [4.27, 7.65, 32.28], [1.52, 5.49, 32.29], [3.17, 3.87, 30.55], [0.45, 3.39, 30.48], [4.24, 8.01, 30.21], [1.57, 5.09, 30.26], [2.65, 6.79, 30.05], [5.37, 6.3, 29.93], [4.35, 4.64, 28.3], [1.42, 8.05, 28.44], [4.19, 8.39, 28.09], [1.69, 4.58, 28.25]], "relaxed_positions_A": [[0.54, 3.92, 7.55], [3.5, 3.25, 6.93], [1.68, 2.15, 7.47], [4.41, 4.22, 7.87], [4.05, 5.78, 7.91], [1.25, 6.98, 9.08], [4.32, 7.54, 9.16], [0.1, 1.23, 9.14], [4.15, 3.62, 9.42], [2.94, 1.24, 9.37], [4.28, 2.06, 9.84], [1.47, 6.64, 10.62], [2.85, 7.35, 11.12], [1.41, 5.08, 11.09], [0.22, 7.45, 11.34], [1.46, 0.93, 11.39], [4.53, 1.91, 11.43], [1.96, 2.87, 12.52], [1.58, 4.43, 12.58], [4.2, 7.08, 13.27], [2.81, 5.11, 13.4], [0.22, 4.67, 13.46], [2.73, 0.29, 13.56], [0.14, 0.74, 13.62], [4.17, 2.7, 13.75], [1.37, 0.06, 14.44], [0.98, 7.25, 14.5], [3.78, 6.43, 15.57], [1.49, 5.32, 15.62], [2.77, 3.1, 15.76], [1.54, 0.69, 15.93], [0.18, 3.02, 16.01], [1.55, 2.23, 16.44], [4.07, 6.52, 17.15], [0.01, 5.73, 17.57], [4.07, 8.06, 17.66], [2.84, 5.65, 17.83], [4.12, 3.43, 17.97], [1.83, 2.32, 18.02], [4.63, 1.5, 19.09], [4.24, 8.68, 19.15], [1.44, 6.04, 19.84], [0.05, 8.01, 19.96], [2.88, 8.45, 20.03], [5.39, 4.08, 20.13], [2.8, 3.64, 20.19], [1.41, 1.67, 20.32], [4.03, 4.35, 20.97], [3.68, 5.92, 20.9], [1.02, 6.37, 22.17], [4.23, 7.74, 22.12], [5.22, 1.49, 22.24], [4.07, 3.85, 22.52], [2.58, 1.54, 22.51], [3.96, 2.28, 22.95], [1.34, 6.48, 23.75], [2.69, 7.4, 24.02], [1.3, 5.13, 24.6], [0.2, 7.62, 24.21], [1.08, 1.86, 24.49], [4.15, 2.13, 24.54], [1.21, 3.3, 26.24], [1.58, 4.92, 26.41], [4.16, 7.34, 26.01], [3.14, 5.42, 26.37], [0.55, 6.2, 26.77], [0.54, 12.67, 7.55], [3.5, 12.0, 6.93], [1.68, 10.9, 7.47], [4.41, 12.96, 7.87], [4.05, 14.52, 7.91], [1.25, 15.73, 9.08], [4.32, 16.29, 9.16], [0.1, 9.98, 9.14], [4.15, 12.36, 9.42], [2.94, 9.98, 9.37], [4.28, 10.81, 9.84], [1.47, 15.38, 10.62], [2.85, 16.1, 11.12], [1.41, 13.82, 11.09], [0.22, 16.19, 11.34], [1.46, 9.67, 11.39], [4.53, 10.66, 11.43], [1.96, 11.62, 12.52], [1.58, 13.18, 12.58], [4.2, 15.82, 13.27], [2.81, 13.85, 13.4], [0.22, 13.41, 13.46], [2.73, 9.04, 13.56], [0.14, 9.48, 13.62], [4.17, 11.45, 13.75], [1.37, 8.81, 14.44], [0.98, 15.99, 14.5], [3.78, 15.17, 15.57], [1.49, 14.06, 15.62], [2.77, 11.84, 15.76], [1.54, 9.43, 15.93], [0.18, 11.76, 16.01], [1.55, 10.97, 16.44], [4.07, 15.27, 17.15], [0.01, 14.47, 17.57], [4.07, 16.81, 17.66], [2.84, 14.39, 17.83], [4.12, 12.17, 17.97], [1.83, 11.06, 18.02], [4.63, 10.25, 19.09], [4.24, 17.43, 19.15], [1.44, 14.79, 19.84], [0.05, 16.76, 19.96], [2.88, 17.2, 20.03], [5.39, 12.82, 20.13], [2.8, 12.38, 20.19], [1.41, 10.42, 20.32], [4.04, 13.02, 21.06], [3.69, 14.59, 21.19], [1.07, 15.63, 22.28], [4.23, 16.65, 22.2], [0.04, 9.97, 22.35], [4.2, 12.31, 22.54], [2.87, 9.99, 22.36], [4.17, 10.75, 23.03], [1.41, 15.78, 23.86], [2.99, 15.94, 24.17], [0.91, 14.43, 24.7], [0.47, 16.96, 24.46], [1.5, 9.73, 24.29], [4.14, 10.3, 24.59], [1.44, 11.91, 24.07], [1.28, 12.9, 25.29], [4.18, 14.62, 25.89], [2.6, 13.06, 26.21], [0.04, 12.69, 26.29], [1.58, 1.91, 46.84], [4.29, 17.0, 46.84], [1.48, 16.89, 46.7], [4.19, 2.03, 46.7], [2.58, 3.94, 44.96], [5.29, 3.31, 44.95], [1.54, 2.19, 44.8], [4.25, 16.73, 44.8], [3.18, 0.99, 44.58], [0.47, 0.43, 44.58], [4.31, 2.19, 42.72], [1.6, 16.73, 42.72], [4.25, 16.39, 42.74], [1.54, 2.53, 42.74], [2.93, 0.71, 41.01], [0.21, 0.71, 41.02], [4.28, 16.74, 40.7], [1.57, 2.17, 40.7], [2.93, 3.63, 40.42], [0.21, 3.63, 40.42], [4.28, 2.11, 38.82], [1.57, 16.81, 38.82], [4.28, 17.07, 38.64], [1.57, 1.85, 38.64], [1.57, 16.43, 36.4], [4.29, 2.49, 36.4], [1.57, 2.23, 36.23], [4.28, 16.68, 36.23], [2.93, 0.71, 34.63], [0.21, 0.71, 34.62], [1.57, 16.75, 34.35], [4.28, 2.17, 34.35], [2.93, 3.63, 34.04], [0.21, 3.63, 34.03], [4.3, 16.77, 32.37], [1.59, 2.13, 32.34], [4.26, 1.8, 32.36], [1.55, 17.08, 32.34], [3.16, 15.54, 30.54], [0.47, 14.99, 30.51], [4.25, 2.15, 30.37], [1.53, 16.72, 30.31], [2.65, 0.93, 30.22], [5.36, 0.43, 30.28], [4.12, 17.04, 28.47], [1.47, 2.12, 28.41], [4.29, 2.15, 28.33], [1.55, 16.63, 28.25], [1.58, 13.57, 46.84], [4.29, 11.17, 46.84], [1.48, 11.06, 46.7], [4.19, 13.69, 46.7], [2.58, 15.6, 44.96], [5.29, 14.97, 44.95], [1.54, 13.85, 44.8], [4.25, 10.9, 44.8], [3.18, 12.65, 44.58], [0.47, 12.09, 44.58], [4.31, 13.85, 42.72], [1.6, 10.9, 42.72], [4.25, 10.56, 42.74], [1.54, 14.19, 42.74], [2.93, 12.37, 41.01], [0.21, 12.37, 41.02], [4.28, 10.91, 40.7], [1.57, 13.83, 40.7], [2.93, 15.29, 40.42], [0.21, 15.29, 40.42], [4.28, 13.77, 38.82], [1.57, 10.98, 38.82], [4.28, 11.24, 38.64], [1.57, 13.51, 38.64], [1.57, 10.6, 36.4], [4.29, 14.15, 36.4], [1.57, 13.89, 36.23], [4.28, 10.85, 36.23], [2.93, 12.37, 34.63], [0.21, 12.37, 34.62], [1.57, 10.92, 34.35], [4.28, 13.83, 34.35], [2.93, 15.29, 34.04], [0.21, 15.29, 34.03], [4.32, 10.88, 32.25], [1.61, 13.79, 32.34], [4.25, 13.42, 32.27], [1.5, 11.29, 32.22], [3.07, 9.65, 30.54], [0.39, 9.23, 30.46], [4.25, 13.86, 30.23], [1.54, 10.92, 30.1], [2.69, 12.63, 29.88], [5.38, 12.2, 29.75], [4.13, 11.1, 27.83], [1.42, 13.98, 28.32], [4.25, 14.53, 28.16], [1.62, 10.48, 28.09], [1.58, 7.74, 46.84], [4.29, 5.34, 46.84], [1.48, 5.23, 46.7], [4.19, 7.86, 46.7], [2.58, 9.77, 44.96], [5.29, 9.14, 44.95], [1.54, 8.02, 44.8], [4.25, 5.07, 44.8], [3.18, 6.82, 44.58], [0.47, 6.26, 44.58], [4.31, 8.02, 42.72], [1.6, 5.07, 42.72], [4.25, 4.73, 42.74], [1.54, 8.36, 42.74], [2.93, 6.54, 41.01], [0.21, 6.54, 41.02], [4.28, 5.08, 40.7], [1.57, 8.0, 40.7], [2.93, 9.46, 40.42], [0.21, 9.46, 40.42], [4.28, 7.94, 38.82], [1.57, 5.15, 38.82], [4.28, 5.41, 38.64], [1.57, 7.68, 38.64], [1.57, 4.77, 36.4], [4.29, 8.32, 36.4], [1.57, 8.06, 36.23], [4.28, 5.02, 36.23], [2.93, 6.54, 34.63], [0.21, 6.54, 34.62], [1.57, 5.09, 34.35], [4.28, 8.0, 34.35], [2.93, 9.46, 34.04], [0.21, 9.46, 34.03], [4.32, 5.14, 32.33], [1.6, 8.04, 32.29], [4.27, 7.65, 32.28], [1.52, 5.48, 32.3], [3.15, 3.86, 30.57], [0.44, 3.39, 30.5], [4.23, 8.01, 30.21], [1.57, 5.09, 30.27], [2.63, 6.81, 30.07], [5.37, 6.3, 29.94], [4.35, 4.63, 28.29], [1.41, 8.04, 28.42], [4.18, 8.4, 28.1], [1.69, 4.57, 28.27]], "largest_force_eV_per_A": 0.064}, "notes_on_the_results": {"warnings": ["The joined cell has rearranged, moving an atom of O in La₂Si₂O₇ by 1.7 Å, and another search could end elsewhere."]}, "run_times": ["structure search with the learned potential PET-MAD and D3 (276 atoms): 1,061 s on 16 vCPUs (AMD EPYC).", "r²SCAN+rVV10 potentials and edges of a bulk crystal in our DFT code, 2 runs (24 to 44 atoms): 11 s each on 16 vCPUs (AMD EPYC).", "HSE06 band edges of a bulk crystal in our DFT code, 2 runs (24 to 44 atoms): 8 to 19 s each on 60 vCPUs (AMD EPYC).", "r²SCAN+rVV10 relaxation of a slab in our DFT code, 4 runs (132 to 276 atoms): 101 to 1,038 s each on 16 vCPUs (AMD EPYC, Intel Xeon).", "r²SCAN+rVV10 single point of a slab in our DFT code, 4 runs (132 to 276 atoms): 152 to 715 s each on 16 vCPUs (AMD EPYC, Intel Xeon).", "r²SCAN+rVV10 relaxation of a slab in our DFT code (276 atoms): 2,216 s on 60 vCPUs (Intel Xeon).", "r²SCAN+rVV10 single point of a slab in our DFT code (276 atoms): 398 s on 60 vCPUs (Intel Xeon)."]}